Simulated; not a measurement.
{"reaction": "Rh(C2H4)(acac) + GeH4 → RhH(C2H4)(GeH3)(acac)", "what": "Oxidative addition in the gas: the metal inserts into the Ge–H bond of GeH4.", "abbreviations": {"acac": "acetylacetonate, C5H7O2"}, "about": "One reaction of two uncharged molecules in the gas. The first is a precursor for atomic layer or chemical vapour deposition, a fragment of one or the product of its earlier exchanges, and the other a co-reactant, etchant, by-product or radical that it may meet. Such reactions run where doses overlap, and are only analogues of those on a surface. The reaction was listed by rule, so the same pair may react faster in another way, and its molecules may never have been made. Each is taken as a monomer, though some, such as BH3 and many of Al's, dimerise. Formulas show which atoms are joined, and no multiple bonds.", "method": {"program": "PySCF 2.15.1, in Gaussian basis sets with density fitting. Elements beyond Kr have scalar-relativistic core potentials, and lighter ones no relativity.", "search": "The learned potential OrbMol-v2 searched each molecule's shapes, conformers and spins. It sought the path from random guesses with the bonds half made, and by drawing the free molecules together, and followed each saddle down on both sides. Isomers of one complex are taken to interconvert freely.", "structures": "The lowest few forms of each molecule and the lowest path's saddles were relaxed in ωB97X-D3(BJ), in def2-TZVP with def2-SVP on C and H. So were that path's intermediates, and the reactants' complex and the deepest one where the potential binds them by over 34 kJ/mol, in one whole spin. That functional also gave the harmonic vibrations (by finite differences), the dipoles, the Mayer bond orders and the Hirshfeld charges, whose free atoms are spherical, spin-restricted Hartree–Fock ones.", "energies": "Single points on those structures in def2-TZVPD, with no counterpoise correction. ωB97M-V is the main method, and each molecule has the spin that is lowest in it. Open shells are unrestricted, and so is a singlet saddle, pair's complex or molecule with a partly filled d shell, where ωB97X-D3(BJ) finds that lower. Those states were tested for stability only in that functional, from which the others start. The d⁰ molecules of Cr, Ru and Os were tested too, unless a doubt says otherwise, but are taken as open shells only where all four functionals prefer that by 8 kJ/mol or more, since exact exchange favours it. Other singlet molecules are restricted and untested. r²SCAN has no exact exchange, and usually puts barriers too low. Spin–orbit coupling is left out, but for the levels of free O, OH and halogen atoms, which are from separate first-order PBE0 runs in our DFT code.", "thermal_terms": "Ideal gases at 1 bar, of rigid rotors with unscaled harmonic vibrations, each in one conformer. The entropy of modes under about 100 cm⁻¹ is damped by Grimme's formula. All the methods share these terms.", "rates": "Transition-state theory from the free reactants over each saddle, with Eckart's tunnelling. That is in series with their meeting, as hard spheres 5 Å across, and with the products' parting, by detailed balance with such a meeting (or for a single product, with its falling apart at kT/h). They're forward rates, in the limit of high pressure, with any complex in a steady state. An error of 10 kJ/mol changes one eightfold at 300 °C. The shared entropies' error can be tenfold too, and isn't in the spread."}, "known_errors": ["Against measurements on small molecules, ωB97M-V missed three of our five marks. Its reaction enthalpies are off by 7 kJ/mol on average (8%) in 27 cases with no transition metal, which passed, and by 20 (24%) in 14 with one, which missed. Its 16 rates of abstraction are off threefold on average, which passed. Its 12 other rates are off twentyfold, and their changes between like cases by 106%, which missed. The worst are its only two of transition metals: Ti(NMe2)4 with NH3 is ten million times too slow, for no known reason, and Fe(CO)4 with H2, which changes spin, 20,000 times too fast. Its 20 activation energies are off by 7 kJ/mol (42%), which missed. In that order CCSD(T), which lacks that Ti case, is off by 6%, 16%, elevenfold, eightfold and 21%. Four more cases have no calculated rate. Nearly all the rates are of silanes and germanes, and none is of Mo, W, Ru, Rh or Ir, nor of an exchange between centres, a silylation, an addition to an oxo or a transfer of O.", "In 47 random cases with a rate, most of them small, a separate search from other random starts gave one over ten times higher in 1 (2%), by 300,000 times, and over ten times lower in 2.", "DFT refines only the potential's lowest saddle for a stage, unless that fails. "], "molecules": {"Rh(C2H4)(acac)": {"spin": "singlet", "other_spins_over_it_kJ_mol": {"triplet": {"ωB97M-V": 33.1, "PW6B95-D3(BJ)": 39.2, "PBE0-D3(BJ)": 32.6, "r²SCAN-D4": 37.9}}, "charges_e": ["Rh +0.33"], "dipole_D": 1.58, "symmetry_number": 1}, "GeH4": {"spin": "singlet", "reacting_bonds": ["Ge–H 1.53 Å, order 0.96"], "charges_e": ["Ge +0.24"], "dipole_D": 0.0, "symmetry_number": 12}, "RhH(C2H4)(GeH3)(acac)": {"spin": "singlet", "reacting_bonds": ["Rh–Ge 2.38 Å, order 0.79", "Rh–H 1.57 Å, order 0.67"], "charges_e": ["Rh +0.29"], "dipole_D": 2.21, "symmetry_number": 1}}, "the_parted_bond_in_the_product": "Ge–H 1.90 Å, order 0.30", "reaction_enthalpy_at_298_K_kJ_mol": {"ωB97M-V": -135.6, "PW6B95-D3(BJ)": -135.5, "PBE0-D3(BJ)": -147.3, "r²SCAN-D4": -162.6, "range": "27.1 kJ/mol, 19% of their mean size", "signs": "agree"}, "of_which_zero_point_kJ_mol": 9.9, "reaction_entropy_at_298_K_J_mol_K": -148.3, "ωB97M-V_reaction_free_energy_at_1_bar_kJ_mol": {"100 °C": -79.9, "200 °C": -64.6, "300 °C": -49.5, "400 °C": -34.5}, "paths": [{"whole_spin": "singlet", "tries": 76, "path": "The lowest found. A lower one may exist.", "stages": [{"no_barrier": "On the potential the free reactants can fall together into the product with no barrier. ωB97X-D3(BJ) single points at 25 places on that approach, from +4 to -159 kJ/mol over those molecules in their lowest spins, show none over 4 kJ/mol, though one between two of them wouldn't show, and that functional and basis tend to bind more than ωB97M-V does."}]}], "rates": {"no_saddle": "The methods enter only by the reaction's free energy, so their agreement says nothing of the rate's error.", "°C": [100, 200, 300, 400], "log10_rate_constant_cm3_per_molecule_and_s": {"hard spheres": [-9.5, -9.5, -9.4, -9.4]}, "ωB97M-V_log10_chance_per_collision": [0.0, 0.0, 0.0, 0.0], "ωB97M-V_limited_at_300_°C_by": "the reactants' meeting, so this is only a ceiling, and the need to line up can make the real rate far lower"}, "doubts": ["A single product has to lose its energy in collisions, so at a reactor's low pressure the rate can be far lower, or the product may fall apart in another way."], "notes_on_the_results": {"doubts": ["In the product the parted bond is only 0.37 Å longer than it was, so some of it remains, as a bridge or as in a σ complex."]}, "run_times": ["search over shapes, conformers and spins, with the learned potential OrbMol-v2, 2 runs (5 to 21 atoms): 10 to 115 s each on 4 vCPUs (AMD EPYC, Intel Xeon).", "ωB97X-D3(BJ) relaxations and vibrations, and single points in four functionals, in PySCF (21 atoms): 4,312 s on 8 vCPUs (AMD EPYC).", "ωB97X-D3(BJ) relaxations and vibrations, and single points in four functionals, in PySCF (5 atoms): 24 s on 4 vCPUs (AMD EPYC).", "search over shapes, conformers and spins, with the learned potential OrbMol-v2 (26 atoms): 111 s on 16 vCPUs (AMD EPYC).", "ωB97X-D3(BJ) relaxations and vibrations, and single points in four functionals, in PySCF (26 atoms): 2,584 s on 16 vCPUs (AMD EPYC).", "search for a reaction's path, with the learned potential OrbMol-v2 (26 atoms): 939 s on 16 vCPUs (AMD EPYC).", "ωB97X-D3(BJ) single points along a path, in PySCF (26 atoms): 1,508 s on 16 vCPUs (AMD EPYC)."]}